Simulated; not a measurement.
{"formula": "Ag2SiSe3", "space_group": "P2_1/c", "property": "band gap", "method": {"name": "HSE06, without phonons or spin–orbit coupling, but for the values that name the coupling", "program": "dft", "known_error": "In our tests on 80 compounds of Cu or Ag, HSE06 missed the measured gap by 0.35 eV on average, and was usually too narrow."}, "notes": ["Coordinates of k are in the reciprocal axes of the conventional cell."], "structure": {"cell": {"a": 6.865, "b": 6.967, "c": 13.838, "beta": 117.86}, "sites": [["Ag", "4e", 0.013, 0.1344, 0.3654], ["Ag", "4e", 0.266, 0.5412, 0.7605], ["Si", "4e", 0.341, 0.6551, 0.4993], ["Se", "4e", 0.0387, 0.7473, 0.8476], ["Se", "4e", 0.3448, 0.1772, 0.0239], ["Se", "4e", 0.3874, 0.6964, 0.1523]], "relaxed_in": "r²SCAN", "starting_structure": "a guess, made by putting other elements into another crystal's structure, and relaxing or resizing it with learned potentials"}, "values": {"band_gap_eV": 1.68, "gap_type": "indirect", "valence_top_at": "zone-boundary point k = (0.5, 0.5, −0.5)", "conduction_bottom_at": "Γ", "least_direct_gap_eV": 1.77, "least_direct_gap_at": "Γ", "band_gap_with_spin_orbit_eV": 1.67}, "ground_state": {"method": "r²SCAN", "program": "dft", "energy_above_hull_meV_per_atom": 18, "band_gap_eV": 1.14, "magnetic_order": "none"}, "notes_on_the_results": {"notes": ["The gap with spin–orbit coupling is HSE06's, less the 0.01 eV that the coupling takes from the gap in r²SCAN on this structure.", "The remaining notes are on the crystal's structure and ground state.", "An estimate puts this formula's other structure higher. It rests on a stored DFT result in the DFT code's r²SCAN+rVV10, shifted by a fit to the scale of the DFT code's r²SCAN. Only the shift depends on a structure that a learned potential relaxed."]}, "run_times": {"this_property": ["HSE06 single point with band energies (24 atoms, 36 k-points, bands at 8 k-points): 1.7 min on 32 vCPUs (AMD EPYC).", "r²SCAN+SOC single point with band energies (24 atoms, 18 k-points, with a search for the band edges over many further k-points): 46 s on 16 vCPUs (AMD EPYC).", "Together these used 67 vCPU-minutes.", "Of these, the runs added for a study of the band edges with spin–orbit coupling (methods run: r²SCAN+SOC) used 12 vCPU-minutes.", "A calculation may also rest on runs that weren't added for it."]}}